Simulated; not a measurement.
{"formula": "Fr2TiTe3O12", "space_group": "R-3m", "property": "orbital make-up of the electronic states", "method": {"name": "r²SCAN, with Löwdin's projections of the states", "program": "our DFT code", "known_error": "In our tests on 61 crystals, our DFT code and VASP agreed within 0.05 eV on a centre and 1 point on a share nine times in ten, but another choice of orbitals often changes a share by 10 to 60% of itself, and typically moves a centre by 0.1 eV, or by 0.3 for an early metal's d and 0.7 for a metal's p."}, "notes": ["Our DFT code projects the states on free atoms' orbitals, made orthogonal by Löwdin's method, and our own script averages over energy, so counts and shares are approximate.", "A shell's centre is the mean energy of the middle 80% of its filled states, over all its element's atoms, and its marks are the means around their 10% and 90% points. Its count includes its share of the bonds, so a formally empty shell has one too.", "What a shell has below the lowest energy that is counted, as in the 2s bands of N, O and F, is left out, so its count can be short.", "Energies are from the valence-band top, and states are counted down to −12 eV, or −17 for Te 5s. A shell may have gaps between its marks, so its centre is a mean and needn't be a level. Weight in a distant band can pull a mark far out, and the centre too.", "The shares of the highest filled and the lowest empty state are means over any states that are degenerate with them. Those within 0.3 eV can differ, since a flatter band nearby can outweigh that state.", "The rest of the states lies in shells that aren't named, such as most elements' outer s, or in no orbital, as between the atoms. Most metals' empty p shells aren't projected on, so their neighbours' counts and shares take in part of that weight.", "These states are calculated without spin–orbit coupling, which would split Te 5p.", "The remaining notes are on the crystal's structure and ground state.", "Nearly all the compounds of Fr from which the hull is built are copies of like elements' compounds, so a missing competing phase is likelier than usual.", "The gap in r²SCAN is typically 20 to 30% too narrow, by our tests."], "structure": {"cell": {"a": 7.235, "c": 17.636}, "sites": [["Fr", "6c", 0, 0, 0.3709], ["Ti", "3a", 0, 0, 0], ["Te", "9d", 0.5, 0, 0.5], ["O", "18h", 0.1269, 0.8731, 0.9358], ["O", "18h", 0.1298, 0.8702, 0.1917]], "relaxed_in": "r²SCAN", "starting_structure": "a guess, made by putting other elements into another crystal's structure, with its cell estimated from like compounds, by learned potentials and a fit to DFT's volumes"}, "values": {"filled_shells": {"Ti 3d": {"electrons_per_atom": 2.0, "centre_eV": -2.99, "lower_mark_eV": -5.8, "upper_mark_eV": -1.0}, "Te 5s": {"electrons_per_atom": 0.7, "centre_eV": -9.78, "lower_mark_eV": -10.9, "upper_mark_eV": -6.3}, "Te 5p": {"electrons_per_atom": 1.3, "centre_eV": -5.66, "lower_mark_eV": -8.3, "upper_mark_eV": -3.1}, "O 2p": {"electrons_per_atom": 5.0, "centre_eV": -2.3, "lower_mark_eV": -6.1, "upper_mark_eV": -0.4}}, "shares_within_0.3_eV_of_the_valence_band_top_percent": {"O 2p": 97, "Ti 3d": 1, "Te 5p": 1, "the rest": 2}, "shares_within_0.3_eV_of_the_conduction_band_bottom_percent": {"O 2p": 40, "Te 5s": 29, "Ti 3d": 14, "the rest": 16}, "shares_of_the_highest_filled_state_percent": {"O 2p": 98, "the rest": 1}, "shares_of_the_lowest_empty_state_percent": {"O 2p": 40, "Te 5s": 30, "Ti 3d": 12, "the rest": 18}}, "ground_state": {"method": "r²SCAN", "program": "our DFT code", "energy_above_hull_meV_per_atom": 0, "magnetic_order": "none"}, "run_times": {"this_property": ["Our DFT code, r²SCAN single point with density of states (18 atoms, 5×5×5 k-mesh, 10×10×10 k-mesh for the density of states): 50 s on 16 vCPUs (Intel Xeon)."]}}